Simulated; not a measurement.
{"formula": "Ce2PaO6", "space_group": "P-3m1", "property": "orbital make-up of the electronic states", "method": {"name": "r²SCAN, with Löwdin's projections of the states", "program": "our DFT code", "known_error": "In our tests on 61 crystals, our DFT code and VASP agreed within 0.05 eV on a centre and 1 point on a share nine times in ten, but another choice of orbitals often changes a share by 10 to 60% of itself, and typically moves a centre by 0.1 eV, or by 0.3 for an early metal's d and 0.7 for a metal's p."}, "notes": ["Our DFT code projects the states on free atoms' orbitals, made orthogonal by Löwdin's method, and our own script averages over energy, so counts and shares are approximate.", "A shell's centre is the mean energy of the middle 80% of its filled states, over all its element's atoms, and its marks are the means around their 10% and 90% points. Its count includes its share of the bonds, so a formally empty shell has one too.", "What a shell has below the lowest energy that is counted, as in the 2s bands of N, O and F, is left out, so its count can be short.", "Energies are from the Fermi level, and states are counted down to −12 eV. A shell may have gaps between its marks, so its centre is a mean and needn't be a level. Weight in a distant band can pull a mark far out, and the centre too.", "In reality the 5f states of Pa are much changed by spin–orbit coupling and by correlation, which are left out, so their figures are only a rough guide.", "Densities of states are of both spins, and are converged to about 5%, except beside narrow peaks and in dips. Those at the Fermi level are averaged over about 0.1 eV, so beside a steep edge they take in its tail.", "Most metals' empty p shells aren't projected on, so their neighbours' counts and shares take in part of that weight.", "The d shells of Ce and Pa are wide enough to take in part of the neighbours' states, so their weight in the filled states and at the Fermi level can be too high.", "These states are calculated without spin–orbit coupling, which would split Ce 4f.", "The remaining notes are on the crystal's structure and ground state.", "Few compounds of Pa have been made, so a missing competing phase is likelier than usual.", "r²SCAN leaves the 4f electron of trivalent Ce at the Fermi level, which can make an insulator a metal. A partly filled 4f shell has several states in r²SCAN, and a calculation can end in one that is up to 0.1 eV per atom above the lowest.", "Without a U, r²SCAN can turn an insulating oxide or halide with moments into a metal.", "r²SCAN can give a metal moments that are too large, or that the real one lacks, and can choose the wrong order."], "caution": "The crystal's structure or ground state is in some doubt; see the notes after the results.", "values": {"filled_shells": {"Ce 5d": {"electrons_per_atom": 1.3, "centre_eV": -4.9, "lower_mark_eV": -6.0, "upper_mark_eV": -3.5}, "Ce 4f": {"electrons_per_atom": 1.0, "centre_eV": -1.8, "lower_mark_eV": -4.3, "upper_mark_eV": 0.0}, "Pa 6d": {"electrons_per_atom": 1.5, "centre_eV": -5.79, "lower_mark_eV": -6.7, "upper_mark_eV": -4.1}, "Pa 5f": {"electrons_per_atom": 1.5, "centre_eV": -4.16, "lower_mark_eV": -5.6, "upper_mark_eV": -3.1}, "O 2p": {"electrons_per_atom": 4.6, "centre_eV": -4.29, "lower_mark_eV": -6.0, "upper_mark_eV": -3.0}}, "states_at_the_fermi_level_per_eV_per_atom": 0.61, "mean_states_per_eV_per_atom_in_ranges_from_the_fermi_level": {"−1.5 to 0 eV": 0.075, "−0.3 to 0 eV": 0.37, "0 to 0.3 eV": 0.36, "0 to 1.5 eV": 2.02}, "shares_at_the_fermi_level_percent": {"Ce 4f": 96, "O 2p": 2, "Pa 5f": 1, "Ce 5d": 1}, "states_at_the_fermi_level_per_eV_per_atom_of_its_element": {"Ce 5d": 0.021, "Ce 4f": 2.63, "Pa 6d": 0.016, "Pa 5f": 0.054, "O 2p": 0.014}}, "structure": {"cell": {"a": 3.883, "c": 9.441}, "sites": [["Ce", "2d", "1/3", "2/3", 0.336], ["Pa", "1a", 0, 0, 0], ["O", "2c", 0, 0, 0.2302], ["O", "2d", "1/3", "2/3", 0.0682], ["O", "2d", "1/3", "2/3", 0.5865]], "relaxed_in": "r²SCAN", "starting_structure": "a guess, made by putting other elements into another crystal's structure, and relaxing or resizing it with learned potentials"}, "ground_state": {"method": "r²SCAN", "program": "our DFT code", "energy_above_hull_meV_per_atom": 0, "magnetic_order": "ferromagnetic", "kind_of_order_is_decided_in_this_method": false}, "notes_on_the_results": {"notes": ["Within 1.5 eV of the Fermi level the density of states, per eV and atom and averaged over about 0.1 eV, is highest (5.08) at +1.15 eV. It stays above half of that from +0.83 to +1.33 eV. Unaveraged, it is under 0.002, as in a gap or a very light band, from about −2.63 to −0.22 eV.", "The remaining notes are on the crystal's structure and ground state.", "The magnetic order is undecided, since the lowest states are too close to rank with confidence."]}, "run_times": {"this_property": ["Our DFT code, r²SCAN single point with density of states (9 atoms, 484 k-points, 2,800-point k-mesh for the density of states, spin-polarised): 55 s on 16 vCPUs (Intel Xeon)."]}}